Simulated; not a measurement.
{"series": "Wet etching by F⁻ with NH₄⁺, with 3 further water molecules: SiH₂(OH) bound to a dopant", "what_changes": "the group that leaves", "about": "These values are gathered from the members' own records, and the series may have further members that aren't given here. A pair of members is compared in the methods that have both. The methods disagree on it if two put it in opposite orders, each by more than any stated margin, and it's otherwise too close to tell if one is within that margin. Signs are counted likewise. A percentage is null where the mean size is within the margin. Agreement between methods doesn't show that they're right.", "quantities": [{"quantity": "the free-energy barrier at 25 °C, in kJ/mol, as the largest rise from the separate reactants, their complex or an intermediate", "methods_and_checks": ["Each cluster is a free molecule, whose name gives the bond that breaks after a dash, or as atoms 1 and 2 of its SMILES, and one step's rate isn't a film's etch rate. The functionals' values are def2-TZVPD single points by PySCF 2.15.1, in SMD water unless another continuum is named, on B3LYP-D4's structures, which a learned potential proposed, and with B3LYP-D4's vibrations. Any CCSD(T) is Psi4 1.11's DLPNO, with MP2's correction to the basis limit and ωB97M-V's solvation. The separate reactants are the cluster alone, and the etchant with its waters, each at 1 mol/L but for water, which is pure. Every method's barrier is along the path whose top is the lowest found by ωB97M-V, though it may start from a minimum beside that path, and every method's highest free energy is on that same path, which needn't be the lowest by the other methods. These calculations missed their check against measurements. ωB97M-V's barriers are 13 kJ/mol (17%) off on average for molecules in water, and order 49 of 53 clearly different pairs rightly, but its differences are about as far off as the measured ones are large. Against films' etch rates it's 27 kJ/mol (30%) off for Si, Ge and their compounds, and 44 (54%) too low for metals' oxides. It orders only 24 of 35 clear pairs of films rightly, and wrongly makes nitride faster than silica in dilute HF, and Ge slower than Si in H₂O₂.", "The etchant's parts start together, and the cost of bringing them together from a dilute bath is left out."], "members": [{"member": "SiH₂(OH)–SiH₃", "note": "Associative. Its zero leaves out the coming together of F⁻ and NH₄⁺ from a dilute bath, whose free energy is −6 kJ/mol by ωB97M-V at 1 mol/L, from three waters round each.", "ωB97M-V": 67.7, "PBE0-D3(BJ)": 69.1, "r²SCAN-D4": 67.3, "LC-ωPBE-D3(BJ)": 89.0, "CCSD(T)": 77.9, "ωB97M-V in C-PCM": 58.7}, {"member": "SiH₂(OH)–BH₃⁻", "note": "Direct. Its zero leaves out the coming together of F⁻ and NH₄⁺ from a dilute bath, whose free energy is −6 kJ/mol by ωB97M-V at 1 mol/L, from three waters round each.", "ωB97M-V": 137.7, "PBE0-D3(BJ)": 125.9, "r²SCAN-D4": 118.8, "LC-ωPBE-D3(BJ)": 139.4, "CCSD(T)": 140.5, "ωB97M-V in C-PCM": 123.1}, {"member": "SiH₂(OH)–PH₂", "note": "Associative. Its zero leaves out the coming together of F⁻ and NH₄⁺ from a dilute bath, whose free energy is −6 kJ/mol by ωB97M-V at 1 mol/L, from three waters round each.", "ωB97M-V": 55.0, "PBE0-D3(BJ)": 54.7, "r²SCAN-D4": 53.6, "LC-ωPBE-D3(BJ)": 69.0, "CCSD(T)": 59.1, "ωB97M-V in C-PCM": 44.7}, {"member": "SiH₂(OH)–AsH₂", "note": "Associative. Its zero leaves out the coming together of F⁻ and NH₄⁺ from a dilute bath, whose free energy is −6 kJ/mol by ωB97M-V at 1 mol/L, from three waters round each.", "ωB97M-V": 49.6, "PBE0-D3(BJ)": 50.3, "r²SCAN-D4": 48.9, "LC-ωPBE-D3(BJ)": 57.9, "ωB97M-V in C-PCM": 43.8}, {"member": "SiH₂(OH)–SbH₂", "note": "Associative. Its zero leaves out the coming together of F⁻ and NH₄⁺ from a dilute bath, whose free energy is −6 kJ/mol by ωB97M-V at 1 mol/L, from three waters round each. Its record lists a doubt.", "ωB97M-V": 52.1, "PBE0-D3(BJ)": 51.0, "r²SCAN-D4": 51.2, "LC-ωPBE-D3(BJ)": 53.4, "ωB97M-V in C-PCM": 43.7}], "agreement": {"margin": 4.0, "all methods": {"on_each_member's_sign": {"agree": 5, "disagree": 0}, "on_each_pair's_order": {"agree": 7, "disagree": 0, "too_close_to_tell": 3}}, "PBE0-D3(BJ) against ωB97M-V": {"on_each_member's_sign": {"agree": 5, "disagree": 0}, "on_each_pair's_order": {"agree": 8, "disagree": 0, "too_close_to_tell": 2}, "mean_difference": -2.22, "mean_absolute_difference_as_percent_of_the_mean_size": 4.2, "mean_absolute_difference_in_changes_between_members_as_percent_of_their_mean_size": 14.7}, "r²SCAN-D4 against ωB97M-V": {"on_each_member's_sign": {"agree": 5, "disagree": 0}, "on_each_pair's_order": {"agree": 8, "disagree": 0, "too_close_to_tell": 2}, "mean_difference": -4.46, "mean_absolute_difference_as_percent_of_the_mean_size": 6.2, "mean_absolute_difference_in_changes_between_members_as_percent_of_their_mean_size": 19.7}, "LC-ωPBE-D3(BJ) against ωB97M-V": {"on_each_member's_sign": {"agree": 5, "disagree": 0}, "on_each_pair's_order": {"agree": 8, "disagree": 0, "too_close_to_tell": 2}, "mean_difference": 9.32, "mean_absolute_difference_as_percent_of_the_mean_size": 12.9, "mean_absolute_difference_in_changes_between_members_as_percent_of_their_mean_size": 27.3}, "ωB97M-V in C-PCM against ωB97M-V": {"on_each_member's_sign": {"agree": 5, "disagree": 0}, "on_each_pair's_order": {"agree": 7, "disagree": 0, "too_close_to_tell": 3}, "mean_difference": -9.62, "mean_absolute_difference_as_percent_of_the_mean_size": 13.3, "mean_absolute_difference_in_changes_between_members_as_percent_of_their_mean_size": 10.2}, "CCSD(T) against ωB97M-V": {"on_each_member's_sign": {"agree": 3, "disagree": 0}, "on_each_pair's_order": {"agree": 3, "disagree": 0}, "mean_difference": 5.7, "mean_absolute_difference_as_percent_of_the_mean_size": 6.6, "mean_absolute_difference_in_changes_between_members_as_percent_of_their_mean_size": 8.9}}}, {"quantity": "the path's highest free energy above the separate reactants at 25 °C, in kJ/mol", "methods_and_checks": ["Each cluster is a free molecule, whose name gives the bond that breaks after a dash, or as atoms 1 and 2 of its SMILES, and one step's rate isn't a film's etch rate. The functionals' values are def2-TZVPD single points by PySCF 2.15.1, in SMD water unless another continuum is named, on B3LYP-D4's structures, which a learned potential proposed, and with B3LYP-D4's vibrations. Any CCSD(T) is Psi4 1.11's DLPNO, with MP2's correction to the basis limit and ωB97M-V's solvation. The separate reactants are the cluster alone, and the etchant with its waters, each at 1 mol/L but for water, which is pure. Every method's barrier is along the path whose top is the lowest found by ωB97M-V, though it may start from a minimum beside that path, and every method's highest free energy is on that same path, which needn't be the lowest by the other methods. These calculations missed their check against measurements. ωB97M-V's barriers are 13 kJ/mol (17%) off on average for molecules in water, and order 49 of 53 clearly different pairs rightly, but its differences are about as far off as the measured ones are large. Against films' etch rates it's 27 kJ/mol (30%) off for Si, Ge and their compounds, and 44 (54%) too low for metals' oxides. It orders only 24 of 35 clear pairs of films rightly, and wrongly makes nitride faster than silica in dilute HF, and Ge slower than Si in H₂O₂.", "The etchant's parts start together, and the cost of bringing them together from a dilute bath is left out."], "members": [{"member": "SiH₂(OH)–SiH₃", "ωB97M-V": 67.7, "PBE0-D3(BJ)": 69.1, "r²SCAN-D4": 67.3, "LC-ωPBE-D3(BJ)": 89.0, "CCSD(T)": 77.9, "ωB97M-V in C-PCM": 58.7}, {"member": "SiH₂(OH)–BH₃⁻", "ωB97M-V": 137.7, "PBE0-D3(BJ)": 125.9, "r²SCAN-D4": 118.8, "LC-ωPBE-D3(BJ)": 139.4, "CCSD(T)": 140.5, "ωB97M-V in C-PCM": 123.1}, {"member": "SiH₂(OH)–PH₂", "ωB97M-V": 55.0, "PBE0-D3(BJ)": 54.7, "r²SCAN-D4": 53.6, "LC-ωPBE-D3(BJ)": 69.0, "CCSD(T)": 59.1, "ωB97M-V in C-PCM": 44.7}, {"member": "SiH₂(OH)–AsH₂", "ωB97M-V": 49.6, "PBE0-D3(BJ)": 50.3, "r²SCAN-D4": 48.9, "LC-ωPBE-D3(BJ)": 57.9, "ωB97M-V in C-PCM": 43.8}, {"member": "SiH₂(OH)–SbH₂", "ωB97M-V": 52.1, "PBE0-D3(BJ)": 51.0, "r²SCAN-D4": 51.2, "LC-ωPBE-D3(BJ)": 53.4, "ωB97M-V in C-PCM": 43.7}], "agreement": {"margin": 4.0, "all methods": {"on_each_member's_sign": {"agree": 5, "disagree": 0}, "on_each_pair's_order": {"agree": 7, "disagree": 0, "too_close_to_tell": 3}}, "PBE0-D3(BJ) against ωB97M-V": {"on_each_member's_sign": {"agree": 5, "disagree": 0}, "on_each_pair's_order": {"agree": 8, "disagree": 0, "too_close_to_tell": 2}, "mean_difference": -2.22, "mean_absolute_difference_as_percent_of_the_mean_size": 4.2, "mean_absolute_difference_in_changes_between_members_as_percent_of_their_mean_size": 14.7}, "r²SCAN-D4 against ωB97M-V": {"on_each_member's_sign": {"agree": 5, "disagree": 0}, "on_each_pair's_order": {"agree": 8, "disagree": 0, "too_close_to_tell": 2}, "mean_difference": -4.46, "mean_absolute_difference_as_percent_of_the_mean_size": 6.2, "mean_absolute_difference_in_changes_between_members_as_percent_of_their_mean_size": 19.7}, "LC-ωPBE-D3(BJ) against ωB97M-V": {"on_each_member's_sign": {"agree": 5, "disagree": 0}, "on_each_pair's_order": {"agree": 8, "disagree": 0, "too_close_to_tell": 2}, "mean_difference": 9.32, "mean_absolute_difference_as_percent_of_the_mean_size": 12.9, "mean_absolute_difference_in_changes_between_members_as_percent_of_their_mean_size": 27.3}, "ωB97M-V in C-PCM against ωB97M-V": {"on_each_member's_sign": {"agree": 5, "disagree": 0}, "on_each_pair's_order": {"agree": 7, "disagree": 0, "too_close_to_tell": 3}, "mean_difference": -9.62, "mean_absolute_difference_as_percent_of_the_mean_size": 13.3, "mean_absolute_difference_in_changes_between_members_as_percent_of_their_mean_size": 10.2}, "CCSD(T) against ωB97M-V": {"on_each_member's_sign": {"agree": 3, "disagree": 0}, "on_each_pair's_order": {"agree": 3, "disagree": 0}, "mean_difference": 5.7, "mean_absolute_difference_as_percent_of_the_mean_size": 6.6, "mean_absolute_difference_in_changes_between_members_as_percent_of_their_mean_size": 8.9}}}]}